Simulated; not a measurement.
{"material": "Cmcm SrSn(010) on F-43m InSb(110)", "family": "metals on semiconductors and insulators", "design": {"substrate": "InSb", "film": "SrSn", "fit": 1}, "method": "One abrupt interface between two stoichiometric slabs in vacuum, at 0 K, with the film strained to the substrate. Indices are on the axes of each space group's standard setting. Each crystal was relaxed beforehand in r²SCAN+rVV10 in VASP. The learned potential PET-MAD ranked its faces and endings, and with D3 chose the arrangement, and but for magnetic metals and some other magnets set the film's thinning and inner displacements and each slab's far face, which DFT holds as they are. r²SCAN+rVV10 in our DFT code (PAW, 480 eV, dipole correction) relaxed up to 6 Å on each side of the interface, and the same atoms of each slab alone, for up to three pairs of endings. The values are those of the pair with the highest work of separation less the cost of its two cuts, which is the potential's less what the bare slabs gain in DFT. Band edges are those of the unstrained bulk crystals in HSE06, plus any spin–orbit shift from r²SCAN in VASP, lined up by the atoms' potentials in each slab's middle, and followed to the interface along any field there.", "check_against_measurements": {"summary": "The barriers were compared with published measurements on 249 pairs, whatever face was measured and with a pair's two barriers related by its measured gap, and were 0.45 eV off for electrons and 0.53 for holes (root mean square), with the largest misses on wide gaps. Their differences between two substrates under one metal beat predicting none, though for electrons only narrowly without the gaps of over 5 eV, but those between two metals on one substrate didn't: they were 0.44 eV off against 0.38, though 70% of those measured at 0.2 eV or more had the right sign. The works were compared with those of 62 pairs, mostly from liquid drops on ceramics or glass and then raised by 28% (the median by which the solid metals' calculated surface energies exceed their liquids' measured surface tensions), and were 0.76 J/m² too high on average, most of all on nitrides, SiC and diamond, and their differences were worse than predicting none (1.04 against 0.54 J/m²). The dipole is unchecked. Where two metals' barriers were calculated to differ by 0.65 eV or more, the measured difference was typically a third of that, so a ranking of metals is the calculation's, and may not hold in real contacts. The 25 electron barriers that were calculated at 0.6 eV or less, with 1.5 eV or more for holes, were 0.5 eV too low on average. About a fifth of the library was added after this comparison: most of its magnets, ordered alloys and semimetals, every crystal of over 24 atoms, and those with Pr, Nd or a noble gas. Eleven electron barriers with those metals, seven of them Cr's, were then 0.77 eV off, or 0.43 without Cr on BN, which was 2.2 eV too low. Three more were stopped unfinished.", "properties": {"electron barrier": {"bar": "missed, with an error in a change of substrate of 0.63 eV, against a bar of 0.40 and 1.31 for predicting no change", "least_change_taken_as_resolved": "0.65 eV"}, "hole barrier": {"bar": "missed, with an error in a change of substrate of 0.80 eV, against a bar of 0.40 and 1.71 for predicting no change", "least_change_taken_as_resolved": "0.8 eV"}}, "failed": {"a barrier's change between two metals on one substrate": "an error of 0.44 eV, against a bar of 0.40 and 0.38 for predicting no change", "work of separation": "an error in a change of 1.04 J/m², against a bar of 0.45 and 0.54 for predicting no change"}}, "known_limit": "Against measurements of liquid metals on crystals with a gap, this method's works of separation did worse than predicting no change. They are those of ideal, clean faces, and can be many times the measured ones, above all on diamond, SiC and nitrides. Our DFT code often warns that a k-mesh, which is shifted off Γ, lacks the crystal's symmetry. For 107 bulk crystals with that warning, the HSE06 gaps were within 0.1 eV of VASP's. Its effect on the slabs is untested.", "warnings": ["Nothing tests how far the two crystals would react in time, or whether this interface could be grown. Other faces, endings or oxygen contents can give very different values."], "caution": "Some of these results are doubtful; see the notes after them.", "substrate": {"formula": "InSb", "space_group": "F-43m", "lattice_lengths_A": [6.528, 6.528, 6.528], "face": "(110)", "cells_in_the_ending": 1, "outer_planes_before_relaxing": "InSb, InSb at 2.3 Å", "on_the_relaxed_bare_face": "each element's outermost atom lies at a depth of 0.0 Å for Sb and 0.8 Å for In", "hse06_gap_eV": 0.09, "r2scan_rvv10_gap_without_spin_orbit_coupling_eV": 0.09, "spin_orbit_coupling_included": true, "bare_ionisation_energy_eV": 4.59, "bare_electron_affinity_eV": 4.5}, "film": {"formula": "SrSn", "space_group": "Cmcm", "lattice_lengths_A": [5.071, 12.067, 4.5], "face": "(010)", "cells_in_the_ending": 1, "outer_planes_before_relaxing": "Sr, Sn at 0.7 Å, Sn at 2.6 Å", "on_the_relaxed_bare_face": "each element's outermost atom lies at a depth of 0.0 Å for Sr and 0.6 Å for Sn", "note": "The lattice lengths are the unstrained crystal's, and the bare levels the strained film's.", "bare_work_function_eV": 2.18}, "fit": "4 cells of SrSn(010) on 3 of InSb(110), with [001] along [1-10], in 90.4 Å² and 92 atoms; the film is strained by +2.6% and −3.5% in the plane and +0.3% along its normal", "values": {"electron_barrier_eV": -0.06, "hole_barrier_eV": 0.15, "work_of_separation_J_per_m2": 0.7, "shortest_distance_across_A": 3.09, "interface_dipole_eV": -2.25}, "standard_errors": {"electron_barrier_eV": 0.2, "hole_barrier_eV": 0.2, "interface_dipole_eV": 0.2}, "definitions": {"electron_barrier_eV": "The substrate's conduction edge less the Fermi level.", "hole_barrier_eV": "The Fermi level less the substrate's valence edge.", "work_of_separation_J_per_m2": "The energy to part the interface into two relaxed slabs, with the film still strained.", "shortest_distance_across_A": "The shortest distance between an atom of the substrate and one of the film.", "interface_dipole_eV": "How far joining raises the film's levels against the substrate's, from where a common vacuum level puts them.", "standard_errors": "Rough allowances for tied endings, a field in a slab, charge in r²SCAN's bands or a semimetal's gap on the k-mesh. They aren't statistical, and leave out the method's own error."}, "search": ["the learned potential PET-MAD, with D3's dispersion, relaxed 32 placings, and has a work of separation of 0.70 J/m² for this one", "InSb ends, before relaxing and in one cell of its face, in InSb, InSb at 2.3 Å", "SrSn ends, before relaxing and in one cell of its face, in Sr, Sn at 0.7 Å, Sn at 2.6 Å"], "other_endings": [], "bonding": "shortest distance across 3.09 Å (Sr–Sb, the film's atom first); contacts within 1.17 times their covalent radii and 0.7 Å of both atoms' shortest: Sr–Sb 4.4 per nm² at 3.09–3.54 Å, Sr–In 4.4 per nm² at 3.59–3.61 Å", "structure": {"cell_A": [[4.616, 0.0, 0.0], [0.0, 19.583, 0.0], [0.0, 0.0, 46.08]], "symbols": "In Sb In Sb In Sb In Sb In Sb In Sb In Sb In Sb In Sb In Sb In Sb In Sb In Sb In Sb In Sb In Sb In Sb In Sb In Sb In Sb In Sb In Sb In Sb In Sb In Sb In Sb In Sb In Sb In Sb In Sb Sr Sn Sn Sr Sr Sn Sn Sr Sr Sn Sn Sr Sr Sn Sn Sr Sr Sn Sn Sr Sr Sn Sn Sr Sr Sn Sn Sr Sr Sn Sn Sr", "substrate_atoms": 60, "positions_from_the_learned_potential_A": [[2.3, 3.73, 7.39], [0.0, 5.1, 6.58], [0.01, 19.53, 9.08], [2.31, 1.58, 9.17], [2.31, 3.26, 11.44], [0.0, 4.9, 11.44], [0.0, 0.0, 13.75], [2.31, 1.63, 13.75], [2.31, 3.26, 16.06], [0.0, 4.9, 16.06], [0.0, 0.0, 18.37], [2.31, 1.63, 18.37], [2.31, 3.26, 20.68], [0.0, 4.9, 20.68], [0.0, 0.0, 22.98], [2.31, 1.63, 22.98], [2.29, 3.36, 25.18], [4.6, 4.98, 25.35], [0.0, 0.14, 27.56], [2.31, 1.74, 27.45], [2.3, 10.26, 7.39], [0.0, 11.63, 6.58], [0.01, 6.47, 9.08], [2.31, 8.11, 9.17], [2.31, 9.79, 11.44], [0.0, 11.42, 11.44], [0.0, 6.53, 13.75], [2.31, 8.16, 13.75], [2.31, 9.79, 16.06], [0.0, 11.42, 16.06], [0.0, 6.53, 18.37], [2.31, 8.16, 18.37], [2.31, 9.79, 20.68], [0.0, 11.42, 20.68], [0.0, 6.53, 22.98], [2.31, 8.16, 22.98], [2.3, 9.86, 25.22], [4.61, 11.46, 25.36], [4.61, 6.79, 27.56], [2.3, 8.5, 27.71], [2.3, 16.79, 7.39], [0.0, 18.15, 6.58], [0.01, 13.0, 9.08], [2.31, 14.64, 9.17], [2.31, 16.32, 11.44], [0.0, 17.95, 11.44], [0.0, 13.06, 13.75], [2.31, 14.69, 13.75], [2.31, 16.32, 16.06], [0.0, 17.95, 16.06], [0.0, 13.06, 18.37], [2.31, 14.69, 18.37], [2.31, 16.32, 20.68], [0.0, 17.95, 20.68], [0.0, 13.06, 22.98], [2.31, 14.69, 22.98], [2.3, 16.32, 25.24], [4.61, 17.94, 25.34], [4.61, 13.2, 27.65], [2.31, 14.78, 27.61], [4.61, 9.21, 39.5], [2.3, 6.75, 38.96], [4.6, 11.66, 37.03], [2.3, 9.21, 36.31], [4.61, 11.67, 33.53], [2.3, 9.26, 32.94], [4.61, 9.22, 31.11], [2.3, 6.79, 30.4], [4.61, 4.31, 39.5], [2.3, 1.86, 38.96], [4.6, 6.76, 37.03], [2.3, 4.31, 36.31], [4.6, 6.83, 33.64], [2.3, 4.41, 32.97], [4.6, 4.38, 31.08], [2.29, 1.96, 30.53], [4.61, 19.0, 39.5], [2.3, 16.54, 38.96], [4.6, 1.87, 37.03], [2.3, 19.0, 36.31], [4.6, 1.88, 33.61], [2.3, 18.96, 32.88], [4.6, 19.02, 30.97], [2.3, 16.62, 30.22], [4.61, 14.1, 39.5], [2.3, 11.65, 38.96], [4.6, 16.55, 37.03], [2.3, 14.1, 36.31], [4.6, 16.45, 33.47], [2.3, 13.96, 32.7], [4.61, 14.05, 30.82], [2.31, 11.45, 29.89]], "relaxed_positions_A": [[2.3, 3.73, 7.39], [0.0, 5.1, 6.58], [0.01, 19.53, 9.08], [2.31, 1.58, 9.17], [2.31, 3.26, 11.44], [0.0, 4.9, 11.44], [0.0, 0.0, 13.75], [2.31, 1.63, 13.75], [2.31, 3.26, 16.06], [0.0, 4.9, 16.06], [0.0, 0.0, 18.37], [2.31, 1.63, 18.37], [2.31, 3.26, 20.68], [0.0, 4.9, 20.68], [0.0, 0.0, 22.98], [2.31, 1.63, 22.98], [2.3, 3.41, 25.18], [4.61, 5.05, 25.39], [-0.0, 0.16, 27.57], [2.31, 1.79, 27.47], [2.3, 10.26, 7.39], [0.0, 11.63, 6.58], [0.01, 6.47, 9.08], [2.31, 8.11, 9.17], [2.31, 9.79, 11.44], [0.0, 11.42, 11.44], [0.0, 6.53, 13.75], [2.31, 8.16, 13.75], [2.31, 9.79, 16.06], [0.0, 11.42, 16.06], [0.0, 6.53, 18.37], [2.31, 8.16, 18.37], [2.31, 9.79, 20.68], [0.0, 11.42, 20.68], [0.0, 6.53, 22.98], [2.31, 8.16, 22.98], [2.3, 9.85, 25.2], [4.61, 11.47, 25.32], [4.61, 6.89, 27.64], [2.3, 8.63, 27.73], [2.3, 16.79, 7.39], [0.0, 18.15, 6.58], [0.01, 13.0, 9.08], [2.31, 14.64, 9.17], [2.31, 16.32, 11.44], [0.0, 17.95, 11.44], [0.0, 13.06, 13.75], [2.31, 14.69, 13.75], [2.31, 16.32, 16.06], [0.0, 17.95, 16.06], [0.0, 13.06, 18.37], [2.31, 14.69, 18.37], [2.31, 16.32, 20.68], [0.0, 17.95, 20.68], [0.0, 13.06, 22.98], [2.31, 14.69, 22.98], [2.3, 16.29, 25.28], [4.61, 17.93, 25.35], [4.61, 13.12, 27.69], [2.3, 14.74, 27.63], [4.61, 9.19, 39.6], [2.3, 6.73, 39.06], [4.61, 11.64, 37.13], [2.3, 9.19, 36.41], [4.6, 11.65, 33.6], [2.3, 9.22, 33.01], [4.61, 9.19, 31.14], [2.3, 6.71, 30.38], [4.61, 4.29, 39.6], [2.3, 1.84, 39.06], [4.61, 6.74, 37.13], [2.3, 4.29, 36.41], [4.6, 6.8, 33.7], [2.3, 4.36, 33.09], [4.6, 4.35, 31.22], [2.3, 1.94, 30.56], [4.61, 18.98, 39.6], [2.3, 16.52, 39.06], [4.61, 1.85, 37.13], [2.3, 18.98, 36.41], [4.6, 1.82, 33.68], [2.3, 18.95, 32.95], [4.6, 19.01, 31.0], [2.3, 16.62, 30.24], [4.61, 14.08, 39.6], [2.3, 11.63, 39.06], [4.61, 16.53, 37.13], [2.3, 14.08, 36.41], [4.6, 16.47, 33.55], [2.3, 14.0, 32.82], [4.6, 14.06, 30.92], [2.3, 11.43, 29.88]], "largest_force_eV_per_A": 0.035}, "notes_on_the_results": {"warnings": ["r²SCAN inverts InSb's bands, at least with spin–orbit coupling, so its shifts are those of its p and s levels at Γ, which were told apart once beforehand. Its edges are less sure for that.", "The Fermi level has reached r²SCAN's own conduction band, whose carriers hold it back, so the barriers are less sure. The edges are read just behind the relaxed atoms.", "A negative barrier's size isn't reliable, since the edges were corrected after the charge had settled, and the k-mesh misses the band's extremum. It means that there is little or no barrier, and that the other is about the gap."]}, "run_times": ["structure search with the learned potential PET-MAD and D3 (92 atoms): 117 s on 16 vCPUs (AMD EPYC).", "r²SCAN+rVV10 potentials and edges of a bulk crystal in our DFT code (2 atoms): 5 s on 16 vCPUs (AMD EPYC).", "HSE06 band edges of a bulk crystal in our DFT code (2 atoms): 6 s on 16 vCPUs (AMD EPYC).", "r²SCAN+rVV10 relaxation of a slab in our DFT code, 2 runs (60 to 92 atoms): 94 to 342 s each on 16 vCPUs (AMD EPYC).", "r²SCAN+rVV10 single point of a slab in our DFT code, 2 runs (60 to 92 atoms): 92 to 379 s each on 16 vCPUs (AMD EPYC, Intel Xeon).", "r²SCAN+rVV10 relaxation of a slab in our DFT code (32 atoms): 71 s on 16 vCPUs (AMD EPYC).", "r²SCAN+rVV10 single point of a slab in our DFT code (32 atoms): 64 s on 16 vCPUs (AMD EPYC)."]}